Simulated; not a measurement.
{"formula": "NiAlCr4S8", "space_group": "F-43m", "property": "surface energy and band edges", "of": {"face": "(3 1 0)", "termination": "CrS (out of NiAlCr2S4), with half a plane of Cr2S4 at 0.71 Å, NiAlCrS3 (out of NiAlCr2S4) at 1.52 Å and Cr2S4 at 2.28 Å beneath it as cut"}, "method": {"name": "r²SCAN on a slab, with HSE06 for the band edges that are marked so", "program": "dft"}, "notes": ["The cut isn't flat, but goes round some atoms.", "The cut breaks 9.1 Cr–S (2.43 to 2.46 Å), 3.9 Ni–S (2.23 Å) and 1.3 Al–S (2.28 Å) bonds per nm², for the two new faces together.", "The slab is bare and stoichiometric. A learned potential (PET-OMat) chose its cut and starting positions, from which r²SCAN relaxed it, with its middle held.", "The remaining notes are on the crystal's structure and ground state.", "r²SCAN's large moments can open a gap in a chalcogenide or pnictide of Fe, Co or Ni that is really a metal, as FeSe is, though a real gap may also be over twice as wide.", "r²SCAN can choose the wrong magnetic order, or give one to a crystal that really has none."], "caution": "Some of these results are doubtful; see the notes after them.", "values": {"surface_energy_J_per_m2": null, "ionisation_energy_eV": null, "electron_affinity_eV": null}, "structure": {"cell": {"a": 9.886}, "sites": [["Ni", "4a", 0, 0, 0], ["Al", "4c", 0.25, 0.25, 0.25], ["Cr", "16e", 0.6303, 0.6303, 0.6303], ["S", "16e", 0.3828, 0.3828, 0.3828], ["S", "16e", 0.8699, 0.8699, 0.8699]], "relaxed_in": "r²SCAN", "starting_structure": "a guess, made by putting other elements into another crystal's structure, and relaxing or resizing it with learned potentials", "slab": {"atoms": 168, "thickness_A": 18.9, "surface_cell": {"a": 9.7, "b": 15.78, "gamma": 90.0}}}, "ground_state": {"method": "r²SCAN", "program": "dft", "energy_above_hull_meV_per_atom": 0, "magnetic_order": "antiferromagnetic"}, "notes_on_the_results": {"notes": ["The slab, or the cell that it's set against, may not have kept the crystal's state of spins and orbitals, since the slab has under a quarter of that cell's gap. So its figures are unreliable, and none is given as a value.", "The remaining notes are on the crystal's structure and ground state.", "In its magnetic order, a distortion strains the crystal by up to 1.9% and shifts atoms by up to 0.08 Å, which is averaged out in the structure that is given."], "on_the_method": {"known_error": "None applies, since it gives no value."}}, "run_times": {"this_property": ["The learned potential PET-OMat, first guess at the structure, which DFT may not use (28 atoms): 7 s on 4 vCPUs (Intel Xeon).", "The learned potential PET-OMat, screening and relaxations of candidate slabs, 8 runs: from 8 s (at most 96 atoms) to 6.8 min (at most 200 atoms, 3 faces) on 16 vCPUs, summing to 21 min.", "r²SCAN single point, 30 runs (spin-polarised): from 15 s (28 atoms, 4×4×4 k-mesh) to 13 min (112 atoms, 24 k-points, cell with vacuum) on 16 vCPUs, summing to 2.1 h.", "r²SCAN single point, 2 runs (168 atoms, spin-polarised, cell with vacuum): 10 min (20 k-points) and 18 min (24 k-points) on 32 vCPUs (Intel Xeon).", "r²SCAN relaxation in a fixed cell, 10 runs (spin-polarised, cell with vacuum): from 51 s (56 atoms, 8 k-points, 6 steps) to 19 min (84 atoms, 24 k-points, 6 steps) on 16 vCPUs, summing to 89 min.", "r²SCAN relaxation in a fixed cell, 3 runs (spin-polarised, cell with vacuum, 5 steps): from 8.4 min (112 atoms, 12 k-points) to 14 min (168 atoms, 12 k-points) on 32 vCPUs (Intel Xeon), summing to 35 min.", "r²SCAN single point with band energies, 4 runs (spin-polarised): from 11 s (28 atoms, 48 k-points, bands at 1 k-point) to 17 min (168 atoms, 6 k-points, bands at 14 k-points, cell with vacuum) on 16 vCPUs, summing to 32 min.", "r²SCAN single point with band energies (28 atoms, 3×3×3 k-mesh, bands at 1 k-point, spin-polarised): 39 s on 4 vCPUs (Intel Xeon).", "r²SCAN single point with band energies (168 atoms, 24 k-points, bands at 14 k-points, spin-polarised, cell with vacuum): 25 min on 32 vCPUs (Intel Xeon).", "HSE06 single point with band energies (28 atoms, 3×3×3 k-mesh, bands at 6 k-points, spin-polarised): 57 s on 16 vCPUs (AMD EPYC).", "HSE06 single point, 3 runs (56 atoms, 6 k-points, spin-polarised, cell with vacuum): 8.5 to 16 min each on 16 vCPUs (Intel Xeon), summing to 34 min.", "HSE06 single point, 2 runs (112 atoms, spin-polarised, cell with vacuum): 24 min (4 k-points) and 32 min (6 k-points) on 32 vCPUs (Intel Xeon).", "Together these used 157 vCPU-hours.", "These runs were for 7 cuts of its faces together."]}}